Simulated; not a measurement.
{"formula": "AuSe2", "space_group": "Pma2", "property": "Bader charges", "method": {"name": "r²SCAN, with Bader's analysis of the density", "program": "our DFT code", "known_error": "In our tests on over 100 crystals, our DFT code's and VASP's mean charges of an element differed by 0.01 e in the median, and by about 0.3 e at most, in perchlorates, where our DFT code's match a calculation with all the electrons."}, "notes": ["Sites are numbered by element in the order of the structure's list, and are given only where an element's atoms differ by 0.05 e or more.", "A Bader charge is not an oxidation state: in a salt it's usually smaller, and in an alloy it also counts how the atoms share the space.", "Our own script averages the atoms' charges, and gives any maximum of the density on a bond between two like atoms of a non-metal or metalloid to those atoms.", "Electrons between the atoms, as in an electride, count as an atom's unless the density has a maximum there.", "The values leave out spin–orbit coupling."], "values": {"mean_charges_e": {"Au": 0.11, "Se": -0.06}, "charges_of_unlike_sites_e": {"Au1": 0.08, "Au2": 0.07, "Au3": 0.15, "Se1": -0.13, "Se2": 0.06, "Se3": -0.02, "Se4": -0.07, "Se5": -0.09}, "mean_basin_volumes_Å3": {"Au": 23.2, "Se": 24.0}}, "structure": {"cell": {"a": 15.699, "b": 8.274, "c": 4.389}, "sites": [["Au", "2a", 0, 0, 0], ["Au", "2c", 0.25, 0.2894, 0.1711], ["Au", "4d", 0.1264, 0.6498, 0.5864], ["Se", "2c", 0.25, 0.5877, 0.2377], ["Se", "2c", 0.25, 0.9909, 0.1667], ["Se", "4d", 0.0059, 0.7012, 0.9535], ["Se", "4d", 0.1186, 0.3492, 0.6431], ["Se", "4d", 0.1292, 0.9493, 0.5111]], "relaxed_in": "r²SCAN", "starting_structure": "a guess, made by putting other elements into another crystal's structure, and relaxing or resizing it with learned potentials"}, "ground_state": {"method": "r²SCAN", "program": "our DFT code", "energy_above_hull_meV_per_atom": 34, "magnetic_order": "none"}, "run_times": {"this_property": ["Our DFT code, r²SCAN single point with Bader charges (24 atoms, 180 k-points): 2.0 min on 16 vCPUs (Intel Xeon)."]}}